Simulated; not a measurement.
{"reaction": "SiH2I2 + SiCl2 → SiHCl2SiHI2", "what": "Insertion in the gas: SiCl2 inserts into the Si–H bond.", "about": "One reaction of two uncharged molecules in the gas. The first is a precursor for atomic layer or chemical vapour deposition, a fragment of one or the product of its earlier exchanges, and the other a co-reactant, etchant, by-product or radical that it may meet. Such reactions run where doses overlap, and are only analogues of those on a surface. The reaction was listed by rule, so the same pair may react faster in another way, and its molecules may never have been made. Each is taken as a monomer, though some, such as BH3 and many of Al's, dimerise. Formulas show which atoms are joined, and no multiple bonds.", "method": {"program": "PySCF 2.15.1, in Gaussian basis sets with density fitting. Elements beyond Kr have scalar-relativistic core potentials, and lighter ones no relativity.", "search": "The learned potential OrbMol-v2 searched each molecule's shapes, conformers and spins. It sought the path from random guesses with the bonds half made, and by drawing the free molecules together, and followed each saddle down on both sides. Isomers of one complex are taken to interconvert freely.", "structures": "The lowest few forms of each molecule and the lowest path's saddles were relaxed in ωB97X-D3(BJ), in def2-TZVP with def2-SVP on C and H. So were that path's intermediates, and the reactants' complex and the deepest one where the potential binds them by over 34 kJ/mol, in one whole spin. That functional also gave the harmonic vibrations (by finite differences), the dipoles, the Mayer bond orders and the Hirshfeld charges, whose free atoms are spherical, spin-restricted Hartree–Fock ones.", "energies": "Single points on those structures in def2-TZVPD, with no counterpoise correction. ωB97M-V is the main method, and each molecule has the spin that is lowest in it. Open shells are unrestricted, and so is a singlet saddle, pair's complex or molecule with a partly filled d shell, where ωB97X-D3(BJ) finds that lower. Those states were tested for stability only in that functional, from which the others start. The d⁰ molecules of Cr, Ru and Os were tested too, unless a doubt says otherwise, but are taken as open shells only where all four functionals prefer that by 8 kJ/mol or more, since exact exchange favours it. Other singlet molecules are restricted and untested. r²SCAN has no exact exchange, and usually puts barriers too low. Spin–orbit coupling is left out, but for the levels of free O, OH and halogen atoms, which are from separate first-order PBE0 runs in our DFT code.", "CCSD(T)": "On restricted Hartree–Fock orbitals with a frozen core, in def2-TZVPP, plus MP2's change on going to def2-QZVPP. It isn't extrapolated to a complete basis. Transition metals' outer s and p shells, and the d shells of Ga to Br and In to I, are correlated in these valence bases with no counterpoise correction, which overbinds their saddles and complexes (by up to 26 kJ/mol, or 39%, in a few tests in MP2).", "thermal_terms": "Ideal gases at 1 bar, of rigid rotors with unscaled harmonic vibrations, each in one conformer. The entropy of modes under about 100 cm⁻¹ is damped by Grimme's formula. All the methods share these terms.", "rates": "Transition-state theory from the free reactants over each saddle, with Eckart's tunnelling. That is in series with their meeting, as hard spheres 5 Å across, and with the products' parting, by detailed balance with such a meeting (or for a single product, with its falling apart at kT/h). They're forward rates, in the limit of high pressure, with any complex in a steady state. An error of 10 kJ/mol changes one eightfold at 300 °C. The shared entropies' error can be tenfold too, and isn't in the spread."}, "known_errors": ["Against measurements on small molecules, ωB97M-V missed three of our five marks. Its reaction enthalpies are off by 7 kJ/mol on average (8%) in 27 cases with no transition metal, which passed, and by 20 (24%) in 14 with one, which missed. Its 16 rates of abstraction are off threefold on average, which passed. Its 12 other rates are off twentyfold, and their changes between like cases by 106%, which missed. The worst are its only two of transition metals: Ti(NMe2)4 with NH3 is ten million times too slow, for no known reason, and Fe(CO)4 with H2, which changes spin, 20,000 times too fast. Its 20 activation energies are off by 7 kJ/mol (42%), which missed. In that order CCSD(T), which lacks that Ti case, is off by 6%, 16%, elevenfold, eightfold and 21%. Four more cases have no calculated rate. Nearly all the rates are of silanes and germanes, and none is of Mo, W, Ru, Rh or Ir, nor of an exchange between centres, a silylation, an addition to an oxo or a transfer of O.", "In 47 random cases with a rate, most of them small, a separate search from other random starts gave one over ten times higher in 1 (2%), by 300,000 times, and over ten times lower in 2.", "DFT refines only the potential's lowest saddle for a stage, unless that fails. "], "molecules": {"SiH2I2": {"spin": "singlet", "reacting_bonds": ["Si–H 1.48 Å, order 0.94"], "charges_e": ["Si +0.24"], "dipole_D": 0.84, "symmetry_number": 2}, "SiCl2": {"spin": "singlet", "dipole_D": 0.89, "symmetry_number": 2}, "SiHCl2SiHI2": {"spin": "singlet", "reacting_bonds": ["Si–Si 2.31 Å, order 0.91", "Si–H 1.48 Å, order 0.94"], "charges_e": ["Si +0.15", "Si +0.24"], "dipole_D": 0.48, "symmetry_number": 1}}, "the_parted_bond_in_the_product": "Si–H 3.18 Å, order 0.00", "reaction_enthalpy_at_298_K_kJ_mol": {"ωB97M-V": -131.0, "PW6B95-D3(BJ)": -143.5, "PBE0-D3(BJ)": -160.4, "r²SCAN-D4": -157.7, "CCSD(T)": -145.2, "range": "29.4 kJ/mol, 20% of their mean size", "signs": "agree"}, "of_which_zero_point_kJ_mol": 6.0, "reaction_entropy_at_298_K_J_mol_K": -167.5, "ωB97M-V_reaction_free_energy_at_1_bar_kJ_mol": {"100 °C": -67.5, "200 °C": -49.4, "300 °C": -31.3, "400 °C": -13.2}, "paths": [{"whole_spin": "singlet", "tries": 192, "path": "The lowest found. A lower one may exist.", "stages": [{"saddle_between": "the reactants' complex and the product, by descents in DFT", "imaginary_mode_cm-1": "276i", "enthalpy_over_the_free_reactants_at_298_K_kJ_mol": {"ωB97M-V": 72.9, "PW6B95-D3(BJ)": 50.6, "PBE0-D3(BJ)": 36.4, "r²SCAN-D4": 35.6, "CCSD(T)": 63.4, "range": "37.3 kJ/mol, 72% of their mean size", "signs": "agree"}, "of_which_zero_point_kJ_mol": -0.3, "entropy_at_298_K_J_mol_K": -172.2, "parting": ["Si–H 1.69 Å, order 0.44"], "forming": ["Si–Si 2.31 Å, order 0.88", "Si–H 1.74 Å, order 0.48"], "charge_on_the_first_reactants_atoms_e": -0.01, "structure_Å": "I 0.00 0.00 0.00; Si -2.06 -0.72 -1.11; H -2.58 -1.16 0.44; H -1.82 -2.03 -1.72; I -2.42 1.10 -2.68; Cl -5.04 0.05 1.07; Si -4.16 -1.20 -0.28; Cl -4.54 -3.13 0.28"}]}], "rates": {"°C": [100, 200, 300, 400], "log10_rate_constant_cm3_per_molecule_and_s": {"ωB97M-V": [-25.7, -23.5, -22.0, -21.0], "PW6B95-D3(BJ)": [-22.6, -21.0, -20.0, -19.2], "PBE0-D3(BJ)": [-20.6, -19.5, -18.7, -18.1], "r²SCAN-D4": [-20.5, -19.4, -18.6, -18.1], "CCSD(T)": [-24.4, -22.4, -21.2, -20.2], "range": [5.2, 4.1, 3.4, 2.9]}, "ωB97M-V_log10_chance_per_collision": [-16.1, -13.9, -12.5, -11.5], "ωB97M-V_limited_at_300_°C_by": "a saddle", "ωB97M-V_tunnelling_factor_at_the_highest_saddle": [1.0, 1.0, 1.0, 1.0]}, "doubts": ["A single product has to lose its energy in collisions, so at a reactor's low pressure the rate can be far lower, or the product may fall apart in another way."], "run_times": ["search over shapes, conformers and spins, with the learned potential OrbMol-v2, 3 runs (3 to 8 atoms): 10 to 23 s each on 4 vCPUs (AMD EPYC).", "ωB97X-D3(BJ) relaxations and vibrations, and single points in four functionals, in PySCF, 2 runs (3 to 5 atoms): 74 to 118 s each on 4 vCPUs (AMD EPYC).", "ωB97X-D3(BJ) relaxations and vibrations, and single points in four functionals, in PySCF (8 atoms): 587 s on 8 vCPUs (AMD EPYC).", "search for a reaction's path, with the learned potential OrbMol-v2, 2 runs (8 atoms): 116 to 312 s each on 16 vCPUs (AMD EPYC).", "ωB97X-D3(BJ) saddle search and vibrations, and single points in four functionals, in PySCF (8 atoms): 1,464 s on 8 vCPUs (AMD EPYC).", "CCSD(T) in a triple-zeta basis, and MP2 in that and a quadruple-zeta one, in PySCF, 2 runs (8 atoms): 820 to 1,541 s each on 16 vCPUs (AMD EPYC).", "CCSD(T) in a triple-zeta basis, and MP2 in that and a quadruple-zeta one, in PySCF (5 atoms): 122 s on 8 vCPUs (AMD EPYC).", "CCSD(T) in a triple-zeta basis, and MP2 in that and a quadruple-zeta one, in PySCF (3 atoms): 32 s on 4 vCPUs (AMD EPYC)."]}